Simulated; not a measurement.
{"series": "On amorphous GaF₃, one Ga atom takes one PMe₃ after another", "what_changes": "their number", "about": "These values are gathered from the members' own records, and the series may have further members that aren't given here. A pair of members is compared in the methods that have both. The methods disagree on it if two put it in opposite orders, each by more than any stated margin, and it's otherwise too close to tell if one is within that margin. Signs are counted likewise. A percentage is null where the mean size is within the margin. Agreement between methods doesn't show that they're right.", "quantities": [{"quantity": "the energy to take up the last ligand, in eV", "methods_and_checks": ["A model of a step in thermal atomic layer etching. Materials and reagents are varied systematically, so this pair needn't be a known or workable etch. Each value is the energy of its equation's right side less the left, so a large positive one is a very unfavourable step. What isn't in square brackets is a gas. Each gas is the one written molecule, though some would condense or form dimers, as those of Al and Ga do strongly. Plane-wave PAW DFT, with no zero-point terms. Learned potentials proposed the structures, r²SCAN+rVV10 converged them, and any other method is a single point on those. RPBE has no dispersion term, so can put a state that dispersion binds, as it does a large adsorbed molecule, far too high. This sort of step hasn't been checked against measurements on surfaces. With two or more ligands on the atom, one search alone can miss a far lower form. "], "members": [{"member": "1", "note": "[surface] + PMe₃ → [Ga with 1 PMe₃]. PMe₃ is trimethylphosphine. Its own record lists a doubt.", "r²SCAN+rVV10": -1.92, "HSE06-D3(BJ)": -1.88, "rev-vdW-DF2": -1.77, "RPBE": -1.05, "ωB97M-V": -1.79}, {"member": "2", "note": "[Ga with 1 PMe₃] + PMe₃ → [Ga with 2 PMe₃]. PMe₃ is trimethylphosphine. Its own record lists a doubt.", "r²SCAN+rVV10": -1.87, "HSE06-D3(BJ)": -1.71, "rev-vdW-DF2": -1.63, "RPBE": -0.23, "ωB97M-V": -1.76}], "agreement": {"margin": 0.03, "all methods but RPBE": {"on_each_member's_sign": {"agree": 2, "disagree": 0}, "on_each_pair's_order": {"agree": 0, "disagree": 0, "too_close_to_tell": 1}}, "all methods": {"on_each_member's_sign": {"agree": 2, "disagree": 0}, "on_each_pair's_order": {"agree": 0, "disagree": 0, "too_close_to_tell": 1}}, "HSE06-D3(BJ) against r²SCAN+rVV10": {"on_each_member's_sign": {"agree": 2, "disagree": 0}, "on_each_pair's_order": {"agree": 1, "disagree": 0}, "mean_difference": 0.1, "mean_absolute_difference_as_percent_of_the_mean_size": 5.3, "mean_absolute_difference_in_changes_between_members_as_percent_of_their_mean_size": 240.0}, "rev-vdW-DF2 against r²SCAN+rVV10": {"on_each_member's_sign": {"agree": 2, "disagree": 0}, "on_each_pair's_order": {"agree": 1, "disagree": 0}, "mean_difference": 0.195, "mean_absolute_difference_as_percent_of_the_mean_size": 10.3, "mean_absolute_difference_in_changes_between_members_as_percent_of_their_mean_size": 180.0}, "ωB97M-V against r²SCAN+rVV10": {"on_each_member's_sign": {"agree": 2, "disagree": 0}, "on_each_pair's_order": {"agree": 0, "disagree": 0, "too_close_to_tell": 1}, "mean_difference": 0.12, "mean_absolute_difference_as_percent_of_the_mean_size": 6.3, "mean_absolute_difference_in_changes_between_members_as_percent_of_their_mean_size": 40.0}, "RPBE against r²SCAN+rVV10": {"on_each_member's_sign": {"agree": 2, "disagree": 0}, "on_each_pair's_order": {"agree": 1, "disagree": 0}, "mean_difference": 1.25, "mean_absolute_difference_as_percent_of_the_mean_size": 66.2, "mean_absolute_difference_in_changes_between_members_as_percent_of_their_mean_size": 1540.0}}}, {"quantity": "the energy for the atom to leave with its ligands, in eV", "methods_and_checks": ["A model of a step in thermal atomic layer etching. Materials and reagents are varied systematically, so this pair needn't be a known or workable etch. Each value is the energy of its equation's right side less the left, so a large positive one is a very unfavourable step. What isn't in square brackets is a gas. Each gas is the one written molecule, though some would condense or form dimers, as those of Al and Ga do strongly. Plane-wave PAW DFT, with no zero-point terms. Learned potentials proposed the structures, r²SCAN+rVV10 converged them, and any other method is a single point on those. RPBE has no dispersion term, so can put a state that dispersion binds, as it does a large adsorbed molecule, far too high. This sort of step hasn't been checked against measurements on surfaces. With two or more ligands on the atom, one search alone can miss a far lower form. "], "members": [{"member": "1", "note": "[Ga with 1 PMe₃] → [vacancy] + GaF₃(PMe₃). In r²SCAN+rVV10 the vacancy can heal by 0.1 eV. Its own record lists a doubt.", "r²SCAN+rVV10": 3.18, "HSE06-D3(BJ)": 2.87, "rev-vdW-DF2": 2.58, "RPBE": 1.35, "ωB97M-V": 3.08}, {"member": "2", "note": "[Ga with 2 PMe₃] → [vacancy] + GaF₃(PMe₃)₂. In r²SCAN+rVV10 the vacancy can heal by 0.1 eV. Its own record lists a doubt.", "r²SCAN+rVV10": 4.26, "HSE06-D3(BJ)": 3.87, "rev-vdW-DF2": 3.53, "RPBE": 1.23, "ωB97M-V": 4.15}], "agreement": {"margin": 0.03, "all methods but RPBE": {"on_each_member's_sign": {"agree": 2, "disagree": 0}, "on_each_pair's_order": {"agree": 1, "disagree": 0}}, "all methods": {"on_each_member's_sign": {"agree": 2, "disagree": 0}, "on_each_pair's_order": {"agree": 0, "disagree": 1}}, "HSE06-D3(BJ) against r²SCAN+rVV10": {"on_each_member's_sign": {"agree": 2, "disagree": 0}, "on_each_pair's_order": {"agree": 1, "disagree": 0}, "mean_difference": -0.35, "mean_absolute_difference_as_percent_of_the_mean_size": 9.4, "mean_absolute_difference_in_changes_between_members_as_percent_of_their_mean_size": 7.4}, "rev-vdW-DF2 against r²SCAN+rVV10": {"on_each_member's_sign": {"agree": 2, "disagree": 0}, "on_each_pair's_order": {"agree": 1, "disagree": 0}, "mean_difference": -0.665, "mean_absolute_difference_as_percent_of_the_mean_size": 17.9, "mean_absolute_difference_in_changes_between_members_as_percent_of_their_mean_size": 12.0}, "ωB97M-V against r²SCAN+rVV10": {"on_each_member's_sign": {"agree": 2, "disagree": 0}, "on_each_pair's_order": {"agree": 1, "disagree": 0}, "mean_difference": -0.105, "mean_absolute_difference_as_percent_of_the_mean_size": 2.8, "mean_absolute_difference_in_changes_between_members_as_percent_of_their_mean_size": 0.9}, "RPBE against r²SCAN+rVV10": {"on_each_member's_sign": {"agree": 2, "disagree": 0}, "on_each_pair's_order": {"agree": 0, "disagree": 1}, "mean_difference": -2.43, "mean_absolute_difference_as_percent_of_the_mean_size": 65.3, "mean_absolute_difference_in_changes_between_members_as_percent_of_their_mean_size": 111.1}}}, {"quantity": "the energy of the whole removal from this site, in eV", "methods_and_checks": ["A model of a step in thermal atomic layer etching. Materials and reagents are varied systematically, so this pair needn't be a known or workable etch. Each value is the energy of its equation's right side less the left, so a large positive one is a very unfavourable step. What isn't in square brackets is a gas. Each gas is the one written molecule, though some would condense or form dimers, as those of Al and Ga do strongly. Plane-wave PAW DFT, with no zero-point terms. Learned potentials proposed the structures, r²SCAN+rVV10 converged them, and any other method is a single point on those. RPBE has no dispersion term, so can put a state that dispersion binds, as it does a large adsorbed molecule, far too high. This sort of step hasn't been checked against measurements on surfaces. With two or more ligands on the atom, one search alone can miss a far lower form. "], "members": [{"member": "1", "note": "[surface] + PMe₃ → [vacancy] + GaF₃(PMe₃). In r²SCAN+rVV10 the vacancy can heal by 0.1 eV. Its own record lists a doubt.", "r²SCAN+rVV10": 1.26, "HSE06-D3(BJ)": 0.99, "rev-vdW-DF2": 0.81, "RPBE": 0.3, "ωB97M-V": 1.29}, {"member": "2", "note": "[surface] + 2 PMe₃ → [vacancy] + GaF₃(PMe₃)₂. In r²SCAN+rVV10 the vacancy can heal by 0.1 eV. Its own record lists a doubt.", "r²SCAN+rVV10": 0.46, "HSE06-D3(BJ)": 0.27, "rev-vdW-DF2": 0.13, "RPBE": -0.05, "ωB97M-V": 0.6}], "agreement": {"margin": 0.03, "all methods but RPBE": {"on_each_member's_sign": {"agree": 2, "disagree": 0}, "on_each_pair's_order": {"agree": 1, "disagree": 0}}, "all methods": {"on_each_member's_sign": {"agree": 1, "disagree": 1}, "on_each_pair's_order": {"agree": 1, "disagree": 0}}, "HSE06-D3(BJ) against r²SCAN+rVV10": {"on_each_member's_sign": {"agree": 2, "disagree": 0}, "on_each_pair's_order": {"agree": 1, "disagree": 0}, "mean_difference": -0.23, "mean_absolute_difference_as_percent_of_the_mean_size": 26.7, "mean_absolute_difference_in_changes_between_members_as_percent_of_their_mean_size": 10.0}, "rev-vdW-DF2 against r²SCAN+rVV10": {"on_each_member's_sign": {"agree": 2, "disagree": 0}, "on_each_pair's_order": {"agree": 1, "disagree": 0}, "mean_difference": -0.39, "mean_absolute_difference_as_percent_of_the_mean_size": 45.3, "mean_absolute_difference_in_changes_between_members_as_percent_of_their_mean_size": 15.0}, "ωB97M-V against r²SCAN+rVV10": {"on_each_member's_sign": {"agree": 2, "disagree": 0}, "on_each_pair's_order": {"agree": 1, "disagree": 0}, "mean_difference": 0.085, "mean_absolute_difference_as_percent_of_the_mean_size": 9.9, "mean_absolute_difference_in_changes_between_members_as_percent_of_their_mean_size": 13.7}, "RPBE against r²SCAN+rVV10": {"on_each_member's_sign": {"agree": 1, "disagree": 1}, "on_each_pair's_order": {"agree": 1, "disagree": 0}, "mean_difference": -0.735, "mean_absolute_difference_as_percent_of_the_mean_size": 85.5, "mean_absolute_difference_in_changes_between_members_as_percent_of_their_mean_size": 56.2}}}]}